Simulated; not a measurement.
{"formula": "LiRa4Bi3O12", "space_group": "Im-3m", "property": "orbital make-up of the electronic states", "method": {"name": "r²SCAN, with Löwdin's projections of the states", "program": "our DFT code", "known_error": "In our tests on 61 crystals, our DFT code and VASP agreed within 0.05 eV on a centre and 1 point on a share nine times in ten, but another choice of orbitals often changes a share by 10 to 60% of itself, and typically moves a centre by 0.1 eV, or by 0.3 for an early metal's d and 0.7 for a metal's p."}, "notes": ["Our DFT code projects the states on free atoms' orbitals, made orthogonal by Löwdin's method, and our own script averages over energy, so counts and shares are approximate.", "A shell's centre is the mean energy of the middle 80% of its filled states, over all its element's atoms, and its marks are the means around their 10% and 90% points. Its count includes its share of the bonds, so a formally empty shell has one too.", "What a shell has below the lowest energy that is counted, as in the 2s bands of N, O and F, is left out, so its count can be short.", "Energies are from the valence-band top, and states are counted down to −12 eV, or −17 for Bi 6s. A shell may have gaps between its marks, so its centre is a mean and needn't be a level. Weight in a distant band can pull a mark far out, and the centre too.", "The shares of the highest filled and the lowest empty state are means over any states that are degenerate with them. Those within 0.3 eV can differ, since a flatter band nearby can outweigh that state.", "The rest of the states lies in shells that aren't named, such as most elements' outer s, or in no orbital, as between the atoms. Most metals' empty p shells aren't projected on, so their neighbours' counts and shares take in part of that weight.", "The empty d shell of Ra is projected on for the shares, and not for the counts.", "The d shell of Ra is wide enough to take in part of the neighbours' states, so its weight in the filled states can be too high.", "These states are calculated without spin–orbit coupling, which would split Bi 6p.", "The remaining notes are on the crystal's structure and ground state.", "Nearly all the compounds of Ra from which the hull is built are copies of like elements' compounds, so a missing competing phase is likelier than usual."], "structure": {"cell": {"a": 8.614}, "sites": [["Li", "2a", 0, 0, 0], ["Ra", "8c", 0.25, 0.25, 0.25], ["Bi", "6b", 0, 0.5, 0.5], ["O", "12d", 0.25, 0, 0.5], ["O", "12e", 0.2652, 0, 0]], "relaxed_in": "r²SCAN", "starting_structure": "a guess, made by putting other elements into another crystal's structure, with its cell estimated from like compounds, by learned potentials and a fit to DFT's volumes"}, "values": {"filled_shells": {"Bi 6s": {"electrons_per_atom": 1.0, "centre_eV": -8.45, "lower_mark_eV": -10.1, "upper_mark_eV": -6.1}, "Bi 6p": {"electrons_per_atom": 1.1, "centre_eV": -3.67, "lower_mark_eV": -6.7, "upper_mark_eV": -1.8}, "O 2p": {"electrons_per_atom": 5.1, "centre_eV": -1.39, "lower_mark_eV": -4.5, "upper_mark_eV": -0.3}}, "shares_within_0.3_eV_of_the_valence_band_top_percent": {"O 2p": 96, "Ra 6d": 1, "the rest": 2}, "shares_within_0.3_eV_of_the_conduction_band_bottom_percent": {"O 2p": 55, "Bi 6s": 24, "Ra 6d": 3, "the rest": 18}, "shares_of_the_highest_filled_state_percent": {"O 2p": 99, "the rest": 1}, "shares_of_the_lowest_empty_state_percent": {"O 2p": 51, "Bi 6s": 24, "Ra 6d": 4, "the rest": 21}}, "ground_state": {"method": "r²SCAN", "program": "our DFT code", "energy_above_hull_meV_per_atom": 0, "magnetic_order": "none"}, "notes_on_the_results": {"notes": ["The remaining notes are on the crystal's structure and ground state.", "At its size, the gap in r²SCAN is typically 20 to 40% too narrow, by our tests, and can be under half the real one."]}, "run_times": {"this_property": ["Our DFT code, r²SCAN single point with density of states, 2 runs (20 atoms, 5×5×5 k-mesh, 9×9×9 k-mesh for the density of states): 14 to 27 s each on 16 vCPUs (Intel Xeon).", "Of these, the runs added for the analysis of the shells (methods run: r²SCAN) used 3.7 vCPU-minutes.", "Of these, the runs added for the analysis of the band edges (methods run: r²SCAN) used 7.2 vCPU-minutes.", "A calculation may also rest on runs that weren't added for it."]}}